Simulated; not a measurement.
{"formula": "CsCuCm2S4", "space_group": "Cmcm", "property": "Bader charges", "method": {"name": "r²SCAN+rVV10, with Bader's analysis of the density", "program": "our DFT code", "known_error": "In our tests on over 100 crystals, our DFT code's and VASP's mean charges of an element differed by 0.01 e in the median, and by about 0.3 e at most, in perchlorates, where our DFT code's match a calculation with all the electrons."}, "notes": ["Sites are numbered by element in the order of the structure's list, and are given only where an element's atoms differ by 0.05 e or more.", "A Bader charge is not an oxidation state: in a salt it's usually smaller, and in an alloy it also counts how the atoms share the space.", "Our own script averages the atoms' charges, and gives any maximum of the density on a bond between two like atoms of a non-metal or metalloid to those atoms.", "The values leave out spin–orbit coupling.", "The remaining notes are on the crystal's structure and ground state.", "Nearly all the compounds of Cm from which the hull is built are copies of like elements' compounds, so a missing competing phase is likelier than usual.", "The gap in r²SCAN+rVV10 is typically 20 to 30% too narrow, by our tests.", "r²SCAN+rVV10 can choose the wrong magnetic order, or give one to a crystal that really has none."], "values": {"mean_charges_e": {"Cs": 0.78, "Cu": 0.47, "Cm": 1.83, "S": -1.23}, "charges_of_unlike_sites_e": {"S1": -1.33, "S2": -1.15, "S3": -1.22}, "mean_basin_volumes_Å3": {"Cs": 33.0, "Cu": 13.5, "Cm": 19.8, "S": 28.3}}, "structure": {"cell": {"a": 4.04, "b": 14.187, "c": 13.916}, "sites": [["Cs", "4c", 0, 0.1038, 0.25], ["Cu", "4c", 0, 0.831, 0.25], ["Cm", "8f", 0, 0.366, 0.0599], ["S", "4a", 0, 0, 0], ["S", "4c", 0, 0.4158, 0.25], ["S", "8f", 0, 0.2573, 0.6087]], "relaxed_in": "r²SCAN+rVV10", "starting_structure": "a guess, made by putting other elements into another crystal's structure, with its cell estimated from like compounds, by learned potentials and a fit to DFT's volumes"}, "ground_state": {"method": "r²SCAN+rVV10", "program": "our DFT code", "energy_above_hull_meV_per_atom": 0, "magnetic_order": "antiferromagnetic"}, "run_times": {"this_property": ["Our DFT code, r²SCAN+rVV10 single point with Bader charges (16 atoms, 96 k-points, spin-polarised): 93 s on 16 vCPUs (Intel Xeon)."]}}